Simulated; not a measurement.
{"property": "nucleation of a metal on a surface: a small cluster, flat against heaped", "metal": "Nb", "atoms": 3, "substrate": "bare Si(100), with buckled dimers (p(2×2))", "series": ["Nb clusters on bare Si(100), with buckled dimers (p(2×2)), by the number of atoms", "Clusters of 3 atoms on bare Si(100), with buckled dimers (p(2×2)), by the metal", "Clusters of 3 Nb atoms, by the substrate"], "slab": "The slab was cut from the bulk crystal, with 7 atomic layers and an H-capped back. The lowest 2 layers and their H are held. Its cell has 72 atoms. The p(2×2) buckling stands in for the real face's closely related c(4×2).", "method": "Plane-wave PAW DFT, with a dipole correction, a 2×2 k-mesh shifted off Γ and 0.03 eV of Gaussian smearing, from which the energies are extrapolated to none. r²SCAN+rVV10 (cutoff 510 eV) chose the structures. PBEsol (510 eV) and rev-vdW-DF2 (510 eV) relaxed those again wherever they give a value, with no wider search. All are on r²SCAN+rVV10's lattice. In the DFT code each final energy had a search for lower electronic states with collinear spins, which doesn't try every magnetic order. There is no spin–orbit, zero-point or thermal term, and no vibrations were calculated. The free atom is in each method's lowest state, which needn't be the real atom's.", "search": "The learned potentials PET-MAD-S v1.6.0 and PET-OMat-S v1.0.0 (with D3) and a third one relaxed 370 random, grown and altered starts, and any that split or came within 4.3 Å of its periodic image was dropped. r²SCAN+rVV10 at 450 eV on a 1×1 k-mesh shifted off Γ began to relax 21 of their low structures, and went on with 8, of which 3 had the full settings. A potential also chose some of the relaxations' steps, but every structure here ends on DFT's own forces (at most 0.06 eV/Å, or 0.08 in the other relaxed methods). In rev-vdW-DF2 the lone adatom is a lower one, at another site or spin than the one that is printed, from a separate search for its diffusion in the same cell. The clusters had no such search, so that is left out of the agreement on the binding's sign.", "definitions": "A cluster is heaped if an atom sits on top of others, or stands over 1.2 Å above one and clearly further from the slab, so an upright one counts. Any other is called flat, and can be tilted, puckered or even three-dimensional. Either may be a saddle. One under which a bond of the slab has parted counts apart, as reacted. Reactions, alloying and defects weren't searched for. But for their difference, the energies are of the lower of flat and heaped, and a positive binding is a gain.", "known_errors": "This method missed our own marks against measurements. In r²SCAN+rVV10, dimers' binding on metals had a median error of 47% (0.09 eV; always guessing the measured median gives 34%), too strong in 6 of 14, with the right sign in 10 of 11 changes over 0.1 eV. Lone atoms' binding, nearly all on metals, had a median error of 26% (0.53 eV; always guessing the measured median gives 15%), too strong in 21 of 26, with the right sign in 48 of 62 changes over 0.1 eV. Whether the flat cluster of six is the lower gave the observed wetting in 50 of 59 pairs, and wrongly said 'wets' in 9 and 'does not wet' in 0, while guessing that metals alone are wetted gets 50. No nitride, silica or passivated face was among these. A search of twice the effort from another seed, on 25 random pairs of this sort, ended over 0.1 eV lower for 8 of 129 structures and as much higher for 1 (by at most 1.2 eV, or 11% of that one's binding against free atoms). It found 6 forms that the first hadn't, and missed 3. With a denser mesh (and a metal one layer thicker) or a wider sheet, the binding per atom of 12 clusters of four against free atoms moved by at most 0.09 eV (2%). Heaped less flat moved by at most 0.11 eV (10% of its mean size), but for one case whose new search missed the lowest heap, by 2.0 eV.", "doubts": ["Some of these results are doubtful; see the notes after them."], "note": "Its flat form's atoms differ in height by 1.8 Å, so that form isn't a level layer.", "energies_eV": {"binding per atom, against lone adatoms": {"r²SCAN+rVV10": 0.19, "rev-vdW-DF2": 0.26}, "binding of the last atom, against a lone adatom": {"r²SCAN+rVV10": 0.52, "rev-vdW-DF2": 0.97}, "energy per atom over the bulk metal": {"r²SCAN+rVV10": 0.82, "rev-vdW-DF2": 0.91}, "binding per atom, against free atoms": {"r²SCAN+rVV10": 5.94, "rev-vdW-DF2": 6.43}}, "changes_of_form": ["In PBEsol the flat cluster reacted with the surface."], "reacted_over_the_lowest_intact_in_r²SCAN+rVV10_eV": -0.12, "structures_in_r²SCAN+rVV10": {"surface_cell_ang": [[10.87, 0.0], [0.0, 10.87]], "flat": {"shape": "planar", "raised_atoms": 0, "distances_between_neighbours_ang": [2.65, 2.67, 3.29], "each_atom's_nearest_in_the_slab_ang": ["Si 2.56, Si 2.56, Si 2.61", "Si 2.54, Si 2.64, Si 2.65, Si 2.70, Si 2.75, Si 2.84", "Si 2.54, Si 2.64, Si 2.66, Si 2.71, Si 2.75, Si 2.83"], "heights_over_the_clean_slab's_highest_atom_but_H_ang": [0.63, -1.19, -1.2], "largest_move_of_a_slab_atom_but_H_ang": 0.82, "atoms'_Hirshfeld_moments_muB": [0.0, 0.4, 0.3], "moment_of_the_cell_muB": 1.0, "highest_filled_and_lowest_empty_level_on_the_mesh_from_the_vacuum_eV": [-4.45, -4.17], "binding_within_the_cluster_lifted_off_and_frozen_eV": 5.15, "binding_of_that_frozen_cluster_to_the_slab_eV": 12.67, "distance_to_its_periodic_image_ang": 8.9, "atoms_from_its_middle_ang": ["Nb 0.47 -0.48 1.22", "Nb -1.40 -0.92 -0.60", "Nb 0.93 1.40 -0.61"], "nearest_slab_atoms_ang": ["Si -0.33 0.32 -2.54", "Si 0.38 -2.90 0.40", "Si 2.89 -0.37 0.38", "Si 1.17 -1.18 -1.19", "Si -0.63 3.24 0.46", "Si -3.25 0.64 0.46", "Si -1.73 1.73 -1.00", "Si -3.05 -2.52 -2.12", "Si 2.52 3.05 -2.13", "Si 3.87 1.51 -0.83", "Si -1.51 -3.87 -0.82", "Si 1.19 1.73 -3.65", "Si 1.05 4.46 -0.85", "Si -4.46 -1.05 -0.85", "Si -1.71 -1.19 -3.66"]}, "heaped": {"shape": "planar", "raised_atoms": 1, "distances_between_neighbours_ang": [2.58, 2.58, 3.24], "each_atom's_nearest_in_the_slab_ang": ["Si 2.60, Si 2.72, Si 2.78", "Si 2.46, Si 2.63, Si 2.63, Si 2.78", "Si 2.57, Si 2.61, Si 2.70, Si 2.71, Si 2.83, Si 2.85"], "heights_over_the_clean_slab's_highest_atom_but_H_ang": [0.68, 0.74, -1.21], "largest_move_of_a_slab_atom_but_H_ang": 0.72, "bader_charge_e": 1.93, "atoms'_Hirshfeld_moments_muB": [-0.3, 0.7, -0.1], "moment_of_the_cell_muB": 1.0, "highest_filled_and_lowest_empty_level_on_the_mesh_from_the_vacuum_eV": [-4.29, -3.91], "binding_within_the_cluster_lifted_off_and_frozen_eV": 5.47, "binding_of_that_frozen_cluster_to_the_slab_eV": 10.71, "distance_to_its_periodic_image_ang": 8.5, "atoms_from_its_middle_ang": ["Nb -0.88 -0.81 0.61", "Nb 0.00 1.62 0.67", "Nb 0.88 -0.81 -1.28"], "nearest_slab_atoms_ang": ["Si -0.99 0.94 -1.48", "Si -1.91 -1.20 -1.75", "Si -0.25 -2.42 -3.00", "Si -2.25 2.56 -0.29", "Si 1.17 1.98 -1.66", "Si 2.56 0.49 -2.94", "Si 2.67 -2.55 -0.23", "Si -3.43 -1.77 0.04", "Si 1.90 3.56 0.03", "Si 1.14 -3.75 -1.61", "Si 1.11 -0.88 -4.26", "Si 3.87 -0.95 -1.56"]}, "reacted": {"shape": "planar", "distances_between_neighbours_ang": [2.62, 2.64, 2.66], "each_atom's_nearest_in_the_slab_ang": ["Si 2.59, Si 2.61, Si 2.68, Si 2.73, Si 2.95", "Si 2.53, Si 2.54, Si 2.66", "Si 2.54, Si 2.57, Si 2.72, Si 2.73, Si 2.88"], "heights_over_the_clean_slab's_highest_atom_but_H_ang": [-0.91, 0.84, -0.99], "slab_bonds_parted": {"Si–Si": 1}, "largest_move_of_a_slab_atom_but_H_ang": 0.91, "atoms'_Hirshfeld_moments_muB": [0.0, 0.0, 0.0], "moment_of_the_cell_muB": 1.0, "highest_filled_and_lowest_empty_level_on_the_mesh_from_the_vacuum_eV": [-4.47, -4.06], "distance_to_its_periodic_image_ang": 9.1, "atoms_from_its_middle_ang": ["Nb 0.61 1.28 -0.56", "Nb 0.65 -0.67 1.19", "Nb -1.26 -0.61 -0.63"], "nearest_slab_atoms_ang": ["Si 0.26 -2.93 0.13", "Si 2.96 -0.31 0.21", "Si -0.07 0.10 -2.76", "Si -1.90 1.85 -1.00", "Si 1.29 -1.25 -1.33", "Si -0.72 3.44 0.31", "Si -3.46 0.67 0.36", "Si -3.01 -2.50 -2.28", "Si 0.97 4.35 -1.11", "Si 2.51 3.01 -2.38", "Si -1.67 -1.20 -3.82", "Si -4.48 -1.05 -1.04", "Si 3.84 1.48 -1.13", "Si 1.21 1.68 -3.87"]}}, "lone_adatom": {"binding_against_the_free_atom_eV": {"r²SCAN+rVV10": 5.75, "PBEsol": 6.75, "rev-vdW-DF2": 6.17}, "in_r²SCAN+rVV10": {"each_atom's_nearest_in_the_slab_ang": ["Si 2.45, Si 2.45, Si 2.46, Si 2.46, Si 2.64, Si 2.64"], "heights_over_the_clean_slab's_highest_atom_but_H_ang": [0.41], "largest_move_of_a_slab_atom_but_H_ang": 0.69, "bader_charge_e": 0.9, "atoms'_Hirshfeld_moments_muB": [0.8], "moment_of_the_cell_muB": 1.0, "highest_filled_and_lowest_empty_level_on_the_mesh_from_the_vacuum_eV": [-5.06, -4.66]}}, "free_atom's_unpaired_electrons": {"r²SCAN+rVV10": 5.0, "PBEsol": 5.0, "rev-vdW-DF2": 5.0, "HSE06+D3(BJ)": 5.0}, "bulk_metal_cohesive_energy_eV": {"r²SCAN+rVV10": 6.76, "PBEsol": 7.7, "rev-vdW-DF2": 7.34}, "clean_slab_in_r²SCAN+rVV10": {"band_edges_from_the_vacuum_on_a_2x2_mesh_through_Gamma_eV": [-5.36, -4.98]}, "other_runs": "Those of the lone adatom, the clean slab and the other references are in this pair's record of two atoms, and each smaller cluster's in its own.", "notes_on_the_results": {"doubts": ["Under the flat cluster of 2, a slab atom over 4.5 Å away moved by 0.4 Å, so its energy may include a change of the surface itself.", "Under the flat cluster, a slab atom over 4.5 Å away moved by 0.8 Å, so its energy may include a change of the surface itself.", "An atom of the flat cluster lies 1.2 Å below the slab's highest atom but H, and so in the surface or a hollow of it.", "Under the heaped cluster, a slab atom over 4.5 Å away moved by 0.4 Å, so its energy may include a change of the surface itself.", "An atom of the heaped cluster lies 1.2 Å below the slab's highest atom but H, and so in the surface or a hollow of it.", "The lone adatom is only metastable. A separate search found one that stretches or opens a bond of the surface, and is more strongly bound by 0.61 eV in r²SCAN+rVV10 (10% of its binding).", "With 3 Nb, a heaped structure that was about 1.4 eV lower on the rough settings didn't keep that form as it was relaxed further. So the heaped one that is left lies high, and the energies that would rest on it are left out.", "With 2 and 3 Nb a reacted structure lies lower in r²SCAN+rVV10, so the intact ones that the energies use are only metastable.", "The program questioned the state or energy of the lone adatom in HSE06+D3(BJ) (dispersion_reference_change), the free atom in PBEsol (fractionally_occupied_shell), the free atom in rev-vdW-DF2 (fractionally_occupied_shell) and the clean slab in HSE06+D3(BJ) (dispersion_reference_change)."]}, "run_times": ["relaxations with a learned potential, and not DFT, 4 runs (75 atoms): 1 to 11 s each on one shared H100.", "search for a cluster's structures on the learned potential PET-MAD-S v1.6.0 (75 atoms): 279 s on 8 vCPUs (Intel Xeon).", "search for a cluster's structures on the learned potential PET-OMat-S v1.0.0 (75 atoms): 462 s on 8 vCPUs (AMD EPYC).", "r²SCAN+rVV10 points of a first look at a cluster, in the DFT code, 12 runs (75 atoms): 12 to 16 s each on one H100.", "r²SCAN+rVV10 points of a first look at a cluster (first steps chosen on PET-MAD-S v1.6.0, corrected to them), in the DFT code, 6 runs (75 atoms): 19 to 26 s each on one H100.", "r²SCAN+rVV10 points of a first look at a cluster (first steps chosen on PET-OMat-S v1.0.0, corrected to them), in the DFT code, 3 runs (75 atoms): 18 to 24 s each on one H100.", "r²SCAN+rVV10 points that relax a cluster (first steps chosen on PET-MAD-S v1.6.0, corrected to them), in the DFT code, 3 runs (75 atoms): 24 to 37 s each on one H100.", "r²SCAN+rVV10 points that relax a cluster (first steps chosen on PET-OMat-S v1.0.0, corrected to them), in the DFT code, 2 runs (75 atoms): 25 to 38 s each on one H100.", "r²SCAN+rVV10 points that relax a cluster, in the DFT code, 3 runs (75 atoms): 11 to 28 s each on one H100.", "r²SCAN+rVV10 points that relax a cluster, with the search for lower states, in the DFT code, 2 runs (75 atoms): 25 to 31 s each on one H100.", "r²SCAN+rVV10 points that relax a cluster, with the search for lower states (first steps chosen on PET-OMat-S v1.0.0, corrected to them), in the DFT code (75 atoms): 33 s on one H100.", "PBEsol points that relax a cluster, with the search for lower states, in the DFT code, 2 runs (75 atoms): 37 to 39 s each on one H100.", "rev-vdW-DF2 points that relax a cluster, with the search for lower states, in the DFT code, 2 runs (75 atoms): 24 to 28 s each on one H100.", "r²SCAN+rVV10 single points of a cluster lifted off its slab, with the search for lower states, in the DFT code, 2 runs (3 atoms): 20 to 23 s each on one H100."]}